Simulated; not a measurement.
{"series": "Diffusion of the host's own atoms along grain boundaries of W (bcc)", "what_changes": "the boundary", "about": "These values are gathered from the members' own records, and the series may have further members that aren't given here. A pair of members is compared in the methods that have both. The methods disagree on it if two put it in opposite orders, each by more than any stated margin, and it's otherwise too close to tell if one is within that margin. Signs are counted likewise. A percentage is null where the mean size is within the margin. Agreement between methods doesn't show that they're right.", "quantities": [{"quantity": "activation energy in the easiest direction, in eV", "methods_and_checks": ["r²SCAN forms and saddles in the DFT code, from a learned potential's search, with the other methods as single points on those structures, scaled to their own lattices. They're at 0 K, with one defect in a small periodic cell. Each activation energy counts from the lowest state in its own cell, so a boundary that binds the mover can have a higher one than the crystal and still carry more. H, B, C, N and O were made to travel only as interstitials. This sort missed its lab check, of activation energies in metals. Differences between guests in one metal were off by 0.41 eV, or 148% of their measured size. Differences between metals' self-diffusion were off by 0.50 eV, or 54% of their measured size. Most guests' measurements are of the triple product, which includes segregation, and were compared with the route's top over the guest in the perfect crystal. The median of three of our higher-energy boundaries stood for a polycrystal. Each was taken in its easiest direction, though a real polycrystal needs the harder ones too."], "members": [{"member": "Σ3 (112)[1-10] symmetric tilt boundary", "r²SCAN": 4.6, "PBEsol": 4.45, "RPBE": 4.17}, {"member": "Σ3 (110) twist boundary", "r²SCAN": 4.48, "PBEsol": 4.33, "RPBE": 4.08}, {"member": "Σ5 (310)[001] symmetric tilt boundary", "r²SCAN": 3.37, "PBEsol": 3.13, "RPBE": 3.1}, {"member": "Σ13 (510)[001] symmetric tilt boundary", "note": "The activation energy in the easiest direction may be too high, as a route that might be lower wasn't finished.", "r²SCAN": 2.93, "PBEsol": 2.8, "RPBE": 2.68}, {"member": "Σ7 (321)[-111] symmetric tilt boundary", "r²SCAN": 3.04, "PBEsol": 2.95, "RPBE": 2.84}, {"member": "Σ13 (431)[-111] symmetric tilt boundary", "r²SCAN": 3.31, "PBEsol": 3.18, "RPBE": 3.0}, {"member": "Σ11 (332)[1-10] symmetric tilt boundary", "r²SCAN": 3.4, "PBEsol": 3.29, "RPBE": 3.11}, {"member": "Σ3 (111)[1-10] symmetric tilt boundary", "r²SCAN": 2.28, "PBEsol": 2.12, "RPBE": 2.02}, {"member": "Σ11 (113)[1-10] symmetric tilt boundary", "r²SCAN": 2.64, "PBEsol": 2.57, "RPBE": 2.43}, {"member": "Σ9 (114)[1-10] symmetric tilt boundary", "r²SCAN": 2.6, "PBEsol": 2.49, "RPBE": 2.39}, {"member": "Σ19 (116)[1-10] symmetric tilt boundary", "r²SCAN": 1.79, "PBEsol": 1.63, "RPBE": 1.63}, {"member": "Σ17 (530)[001] symmetric tilt boundary", "r²SCAN": 2.88, "PBEsol": 2.85, "RPBE": 2.62}, {"member": "Σ5 (210)[001] symmetric tilt boundary", "note": "For the W vacancy, at the boundary: its highest hop along [001] moves 5 atoms at once, by 8.3 Å in all, in a cell only 7.1 Å wide, so its barrier may depend on that width. For the W interstitial, at the boundary: in its lowest form the two sides have sheared by 0.4 Å, which one defect couldn't do to a wide boundary, so its energy depends on the cell's coverage.", "r²SCAN": 1.02, "PBEsol": 1.06, "RPBE": 0.93}, {"member": "Σ9 (221)[1-10] symmetric tilt boundary", "note": "For the W interstitial, at the boundary: in this narrow cell it can travel through its periodic image, by a closed row of displaced atoms or by leaving a part of itself behind, which is no lone defect's route. Such forms, and the hops whose proposed paths do so, were set aside. ", "r²SCAN": 1.6, "PBEsol": 1.55, "RPBE": 1.47}, {"member": "Σ5 (001) twist boundary", "r²SCAN": 2.39, "PBEsol": 2.36, "RPBE": 2.27}], "agreement": {"margin": 0.05, "all methods": {"on_each_member's_sign": {"agree": 15, "disagree": 0}, "on_each_pair's_order": {"agree": 101, "disagree": 0, "too_close_to_tell": 4}}, "PBEsol against r²SCAN": {"on_each_member's_sign": {"agree": 15, "disagree": 0}, "on_each_pair's_order": {"agree": 101, "disagree": 0, "too_close_to_tell": 4}, "mean_difference": -0.105, "mean_absolute_difference_as_percent_of_the_mean_size": 3.9, "mean_absolute_difference_in_changes_between_members_as_percent_of_their_mean_size": 7.0}, "RPBE against r²SCAN": {"on_each_member's_sign": {"agree": 15, "disagree": 0}, "on_each_pair's_order": {"agree": 102, "disagree": 0, "too_close_to_tell": 3}, "mean_difference": -0.239, "mean_absolute_difference_as_percent_of_the_mean_size": 8.5, "mean_absolute_difference_in_changes_between_members_as_percent_of_their_mean_size": 10.0}}}, {"quantity": "activation energy in the easiest direction less the perfect crystal's, in eV", "methods_and_checks": ["r²SCAN forms and saddles in the DFT code, from a learned potential's search, with the other methods as single points on those structures, scaled to their own lattices. They're at 0 K, with one defect in a small periodic cell. Each activation energy counts from the lowest state in its own cell, so a boundary that binds the mover can have a higher one than the crystal and still carry more. H, B, C, N and O were made to travel only as interstitials. This sort missed its lab check, of activation energies in metals. Differences between guests in one metal were off by 0.41 eV, or 148% of their measured size. Differences between metals' self-diffusion were off by 0.50 eV, or 54% of their measured size. Most guests' measurements are of the triple product, which includes segregation, and were compared with the route's top over the guest in the perfect crystal. The median of three of our higher-energy boundaries stood for a polycrystal. Each was taken in its easiest direction, though a real polycrystal needs the harder ones too."], "members": [{"member": "Σ3 (112)[1-10] symmetric tilt boundary", "r²SCAN": -0.89, "PBEsol": -0.69, "RPBE": -0.7}, {"member": "Σ3 (110) twist boundary", "r²SCAN": -1.01, "PBEsol": -0.82, "RPBE": -0.8}, {"member": "Σ5 (310)[001] symmetric tilt boundary", "r²SCAN": -2.12, "PBEsol": -2.02, "RPBE": -1.78}, {"member": "Σ13 (510)[001] symmetric tilt boundary", "note": "The activation energy in the easiest direction may be too high, as a route that might be lower wasn't finished.", "r²SCAN": -2.56, "PBEsol": -2.34, "RPBE": -2.19}, {"member": "Σ7 (321)[-111] symmetric tilt boundary", "r²SCAN": -2.44, "PBEsol": -2.19, "RPBE": -2.04}, {"member": "Σ13 (431)[-111] symmetric tilt boundary", "r²SCAN": -2.18, "PBEsol": -1.96, "RPBE": -1.87}, {"member": "Σ11 (332)[1-10] symmetric tilt boundary", "r²SCAN": -2.09, "PBEsol": -1.86, "RPBE": -1.76}, {"member": "Σ3 (111)[1-10] symmetric tilt boundary", "r²SCAN": -3.2, "PBEsol": -3.03, "RPBE": -2.86}, {"member": "Σ11 (113)[1-10] symmetric tilt boundary", "r²SCAN": -2.85, "PBEsol": -2.58, "RPBE": -2.44}, {"member": "Σ9 (114)[1-10] symmetric tilt boundary", "r²SCAN": -2.89, "PBEsol": -2.66, "RPBE": -2.49}, {"member": "Σ19 (116)[1-10] symmetric tilt boundary", "r²SCAN": -3.7, "PBEsol": -3.52, "RPBE": -3.24}, {"member": "Σ17 (530)[001] symmetric tilt boundary", "r²SCAN": -2.61, "PBEsol": -2.3, "RPBE": -2.25}, {"member": "Σ5 (210)[001] symmetric tilt boundary", "note": "For the W vacancy, at the boundary: its highest hop along [001] moves 5 atoms at once, by 8.3 Å in all, in a cell only 7.1 Å wide, so its barrier may depend on that width. For the W interstitial, at the boundary: in its lowest form the two sides have sheared by 0.4 Å, which one defect couldn't do to a wide boundary, so its energy depends on the cell's coverage.", "r²SCAN": -4.47, "PBEsol": -4.09, "RPBE": -3.95}, {"member": "Σ9 (221)[1-10] symmetric tilt boundary", "note": "For the W interstitial, at the boundary: in this narrow cell it can travel through its periodic image, by a closed row of displaced atoms or by leaving a part of itself behind, which is no lone defect's route. Such forms, and the hops whose proposed paths do so, were set aside. ", "r²SCAN": -3.89, "PBEsol": -3.59, "RPBE": -3.41}, {"member": "Σ5 (001) twist boundary", "r²SCAN": -3.1, "PBEsol": -2.79, "RPBE": -2.6}], "agreement": {"margin": 0.05, "all methods": {"on_each_member's_sign": {"agree": 15, "disagree": 0}, "on_each_pair's_order": {"agree": 101, "disagree": 1, "too_close_to_tell": 3}}, "PBEsol against r²SCAN": {"on_each_member's_sign": {"agree": 15, "disagree": 0}, "on_each_pair's_order": {"agree": 101, "disagree": 1, "too_close_to_tell": 3}, "mean_difference": 0.237, "mean_absolute_difference_as_percent_of_the_mean_size": 8.9, "mean_absolute_difference_in_changes_between_members_as_percent_of_their_mean_size": 7.1}, "RPBE against r²SCAN": {"on_each_member's_sign": {"agree": 15, "disagree": 0}, "on_each_pair's_order": {"agree": 102, "disagree": 0, "too_close_to_tell": 3}, "mean_difference": 0.375, "mean_absolute_difference_as_percent_of_the_mean_size": 14.0, "mean_absolute_difference_in_changes_between_members_as_percent_of_their_mean_size": 9.9}}}]}